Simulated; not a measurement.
{"film": "amorphous In–Ga–Zn oxide (In:Ga:Zn = 1:1:2)", "defect": "an oxygen vacancy", "series": "Oxygen vacancies in amorphous In–Ga–Zn oxide (In:Ga:Zn = 1:1:2), from site to site", "method": "Plane-wave PAW DFT in our DFT code, at the one k-point (¼, ¼, ¼) and at the film's own fixed lattice. r²SCAN found the structures, with the middle of a smooth cutoff at 330 eV in the searches and then at 540 eV. HSE06, DD-PBE0 and HISS are single points at those structures, at 510 eV. DD-PBE0 has 1/ε∞ = 0.28 of exact exchange, by the film's calculated ε∞, and HISS is a double range-separated hybrid. An even number of electrons was relaxed without spin, and then tested for a lower magnetic state in r²SCAN, but in the hybrids only at saddles with a narrow gap. \"HSE06, relaxed\" is no single point, but has each structure converged again in HSE06. At each charge DFT relaxed starting structures about the site, and for a full shell that stayed there a learned potential proposed more. The lowest form at the site was taken, which needn't be the lowest in the cell. Where hops were searched, it then settled, step by step, into any lower minimum that it reaches with its electrons kept, either over less than 0.2 eV or, if that minimum is no hop away, by a way no higher than its lowest hop. Values are for the settled form unless they say otherwise. A vacancy lies at that O site of the perfect film which is left over when all O are matched to those by the least movement, so it can move while trapped electrons stay on some of the same metals. An ionised one often settles at another site, and its main level then includes that move. Annealing, which wasn't done, would let an ionised one find lower sites and the glass close up further about it, and so raise its levels. A hop moves an O or H by over 1.5 Å to another site, or changes what an H is bonded to. It keeps any trapped electrons at every minimum and saddle on its way, and in r²SCAN has a barrier back of at least 0.15 eV. Its barrier is r²SCAN's highest saddle over the start, with no zero-point energy or correction for images. Where it has several, those within 0.1 eV of that one were tested too, and some lower ones, as where its prefactor is large. Its rate adds the waiting time over any of them that lengthens the wait by a quarter or more in some method. An untested one may still be the slowest. A rate is along that one way, and counts no time in any minimum but the start. A hop's end may fall further. A single hop may be undone, so these aren't the activation energies of diffusion. Climbing-image nudged elastic bands (NEBs) ran towards the likeliest neighbouring minima. A saddle was sought at each hump, and any that converged was relaxed down both sides, until saddles, or NEBs with no hump, joined the two ends, or a few rounds had run. The lowest hops found are given, with each sort of end in turn. Rates are from harmonic transition-state theory with quantum modes and no thermal expansion, times Skodje and Truhlar's tunnelling factor for a parabolic barrier. A prefactor is one saddle's rate divided by exp(−barrier/kT), so it includes the zero-point energy, which the barrier leaves out. Every method's rate has r²SCAN's prefactor, in which any other mode within 15 cm⁻¹ of zero counts as 15. The modes are the whole cell's, at the lower cutoff. Structures and charges are r²SCAN's. In, Ga and Zn count as bonded to O within 2.65, 2.35 and 2.5 Å, and to H within 2.45, 2.2 and 2.25. A bond to O is broken or made if it passes that by 0.15 Å on both sides. Coordinates are in Å from the O, the vacant site, the H or the middle of two H.", "film's_making": "The film is modelled by 8 cubic, periodic and stoichiometric cells of 162 atoms, with no surface and no hydrogen of their own. A learned potential cooled each from a melt, at 30 K/ps from 1,900 to 700 K, at no pressure. Most compositions were cooled more slowly, but those like this one then tend to crystallise. r²SCAN relaxed the cells to zero pressure, though a cube keeps a shear stress of about 1 GPa, and aged them: it put a vacancy (neutral, and +2) or a proton at each O, or a hydride beside each metal atom, relaxed, undid that and relaxed again, and kept any form that was over 0.04 eV lower with no O–O or metal–metal bond. A wider search can still find lower ones. A sputtered or ALD film isn't made so, and its structure may differ.", "known_errors": "At 34 sites r²SCAN's search was repeated with twice the effort and another seed. Of their 50 lowest barriers, 37 stayed within 0.05 eV. The rest moved by a median of 24%, and three several-fold, mostly as the defect began in another form. At the full cutoff and with opposite finite differences, 12 hops' r²SCAN prefactors moved by 0.08 of a decade (root mean square; 20%), but the harmonic approximation itself wasn't tested. Converged again in cells eight times as large, in r²SCAN at the lower cutoff, 61 barriers moved by 0.10 eV (root mean square; 12% of their mean), and most where the defect rearranges the film widely. Nine more had saddles whose filled level lay over r²SCAN's conduction edge or within 0.3 eV of it, and at least four of those ionised. Even with their electrons kept at the defect, the nine fell by 25% on average (17% in HSE06 at those structures), and two by over 75%. At the same structures, 31 r²SCAN barriers differed in VASP by 0.05 eV (root mean square; 6%). Against the RPA at the same structures, 36 barriers of defects with H were on average 12% lower in r²SCAN, and 7 to 8% in HSE06 and DD-PBE0, while HISS's scattered by 12%. For 24 of bare vacancies, the root mean square difference was 5% in HSE06 and DD-PBE0, 10% in r²SCAN and 14% in HISS. ", "lab_check": "We found no measured barrier or rate that is known to be this defect's, so these values are unchecked. Models of films' anneals and transistors' drift that were built on like calculations have missed their tests against measurements.", "cell": {"atoms": "In18 Ga18 Zn36 O90", "side_Å": 12.79, "film's_density_g/cm³": 5.67}, "site": "cell 2, site 126 (In3Zn), an O that was chosen at random, apart from its cell's others", "charges": [{"charge": "+2", "start": {"vacant_O_site_in_the_perfect_film": {"its_metals_(and_how_many_O_each_has)": "Zn at 1.97 Å (4 O), In at 2.12 Å (5 O), In at 2.17 Å (6 O), In at 2.30 Å (5 O)", "Bader_charge_e": -1.28, "electron's_potential_energy_over_the_mean_at_O_eV": -0.23}}, "search": "11 relaxations at neighbouring places, 41 NEBs and 43 saddles", "hops": [{"hop": "the vacancy moves", "saddles_on_the_way": 2, "at_the_highest": "a rearrangement on the way", "film's_change": {"furthest_move": "O by 1.64 Å", "move_over_0.5_Å": "13 O, 1 In and 6 Zn", "bonds_broken": "7 In–O and 6 Zn–O", "bonds_made": "4 In–O and 7 Zn–O"}, "saddle": {"its_unstable_mode_moves_most": "O", "moving_O's_metals": "Zn at 1.94 Å (4 O), In at 2.06 Å (6 O), In at 2.08 Å (5 O)", "atoms_within_3.5_Å_of_the_moving_O_xyz": "O 0.00 0.00 0.00; Zn -0.14 0.60 -1.83; In -0.22 0.96 1.81; In 0.46 -2.02 -0.24; O 2.39 -1.28 0.31; O 1.34 1.80 -1.63; O -2.38 1.02 1.01; In 2.70 0.49 -0.74; O 0.81 -1.42 -2.37; In -2.76 -0.92 0.49; O -1.61 -2.51 -0.16; O -0.27 -0.88 3.13; O -1.47 -0.12 -2.94; O -0.10 3.25 0.94", "imaginary_wavenumber_cm⁻¹": 94}, "end": {"metals_about_the_emptied_site": "In3Zn"}, "end_over_the_start_eV": {"r²SCAN": 0.52, "HSE06": 0.38, "DD-PBE0": 0.32, "HISS": 0.13, "HSE06, relaxed": 0.38}, "barrier_eV": {"r²SCAN": 1.0, "HSE06": 0.98, "DD-PBE0": 0.97, "HISS": 0.94, "HSE06, relaxed": 0.97}, "barrier's_range_across_methods": {"eV": 0.06, "percent_of_their_mean": 6}, "repeats": [{"method": "Exact exchange with RPA correlation in our DFT code, on r²SCAN's orbitals, with a screening cutoff of 200 eV and at the same k-point and structures. The program warns of so coarse a mesh, but in one InGaZnO₄ cell a 2×2×2 one moved a level and two barriers by under 0.01 eV (about 1% of a barrier).", "barrier_eV": 1.01}], "zero-point_change_eV": 0.0, "other_saddles_that_slow_it": [{"over_r²SCAN's_highest_eV": {"r²SCAN": -0.03, "HSE06": -0.13, "DD-PBE0": -0.16, "HISS": -0.28}, "imaginary_wavenumber_cm⁻¹": 157, "zero-point_change_eV": 0.05, "prefactor_THz": {"100 °C": 6.9, "250 °C": 10.0, "400 °C": 12.0}}], "rates": {"100 °C": {"prefactor_THz": 110.0, "log10_of_the_rate_per_second": {"r²SCAN": -0.3, "HSE06": 0.7, "DD-PBE0": 0.9, "HISS": 1.3, "HSE06, relaxed": 0.9}, "range_in_decades": 1.6}, "250 °C": {"prefactor_THz": 130.0, "log10_of_the_rate_per_second": {"r²SCAN": 3.6, "HSE06": 4.4, "DD-PBE0": 4.6, "HISS": 5.0, "HSE06, relaxed": 4.6}, "range_in_decades": 1.4}, "400 °C": {"prefactor_THz": 150.0, "log10_of_the_rate_per_second": {"r²SCAN": 5.8, "HSE06": 6.5, "DD-PBE0": 6.7, "HISS": 7.1, "HSE06, relaxed": 6.6}, "range_in_decades": 1.3}}, "notes": ["Its rates count the other saddle given too, while the barrier and the prefactor beside them are those of r²SCAN's highest alone. A height over it is from single points at both saddles, as the search left them, with spin tested only at a narrow gap. Relaxed HSE06 takes HSE06's."]}, {"hop": "the vacancy moves", "saddles_on_the_way": 2, "at_the_highest": "a rearrangement on the way", "film's_change": {"furthest_move": "O by 2.23 Å", "move_over_0.5_Å": "11 O, 2 In, 3 Zn and 1 Ga", "bonds_broken": "5 In–O and 3 Zn–O", "bonds_made": "3 In–O and 4 Zn–O"}, "saddle": {"its_unstable_mode_moves_most": "O", "moving_O's_metals": "In at 2.03 Å (4 O), Zn at 2.04 Å (4 O), In at 2.06 Å (5 O)", "atoms_within_3.5_Å_of_the_moving_O_xyz": "O 0.00 0.00 0.00; In 1.06 0.28 -1.71; Zn 1.57 0.13 1.30; In -1.85 0.61 0.67; O 0.98 -2.45 -0.92; O -0.51 1.34 -2.60; O 0.70 1.11 2.71; O -1.84 -1.31 2.01; In -1.05 -2.59 -1.23; O 1.59 -1.75 2.00; O -1.85 2.80 -0.08; O 3.31 0.49 0.65; Ga 1.18 -3.11 0.81", "imaginary_wavenumber_cm⁻¹": 36}, "end": {"metals_about_the_emptied_site": "In3Zn"}, "end_over_the_start_eV": {"r²SCAN": 0.43, "HSE06": 0.34, "DD-PBE0": 0.33, "HISS": 0.25, "HSE06, relaxed": 0.34}, "barrier_eV": {"r²SCAN": 1.04, "HSE06": 1.0, "DD-PBE0": 1.0, "HISS": 1.0}, "barrier's_range_across_methods": {"eV": 0.04, "percent_of_their_mean": 4}, "zero-point_change_eV": -0.02, "other_saddles_that_slow_it": [{"over_r²SCAN's_highest_eV": {"r²SCAN": -0.06, "HSE06": 0.05, "DD-PBE0": 0.07, "HISS": 0.15}, "imaginary_wavenumber_cm⁻¹": 116, "zero-point_change_eV": -0.04, "prefactor_THz": {"100 °C": 300.0, "250 °C": 280.0, "400 °C": 270.0}}], "rates": {"100 °C": {"prefactor_THz": 130.0, "log10_of_the_rate_per_second": {"r²SCAN": 0.0, "HSE06": 0.1, "DD-PBE0": -0.1, "HISS": -1.1}, "range_in_decades": 1.2}, "250 °C": {"prefactor_THz": 140.0, "log10_of_the_rate_per_second": {"r²SCAN": 4.1, "HSE06": 4.1, "DD-PBE0": 4.0, "HISS": 3.3}, "range_in_decades": 0.8}, "400 °C": {"prefactor_THz": 150.0, "log10_of_the_rate_per_second": {"r²SCAN": 6.3, "HSE06": 6.3, "DD-PBE0": 6.2, "HISS": 5.8}, "range_in_decades": 0.6}}, "notes": ["At the saddle, a run in relaxed HSE06 failed.", "Its rates count the other saddle given too, while the barrier and the prefactor beside them are those of r²SCAN's highest alone. A height over it is from single points at both saddles, as the search left them, with spin tested only at a narrow gap."]}, {"hop": "the vacancy moves", "saddles_on_the_way": 5, "film's_change": {"furthest_move": "O by 2.67 Å", "move_over_0.5_Å": "15 O, 4 In and 5 Zn", "bonds_broken": "7 In–O, 1 Ga–O and 7 Zn–O", "bonds_made": "6 In–O and 9 Zn–O"}, "saddle": {"its_unstable_mode_moves_most": "O", "moving_O's_metals": "Zn at 1.87 Å (4 O), Zn at 1.92 Å (4 O), Zn at 1.97 Å (5 O)", "atoms_within_3.5_Å_of_the_moving_O_xyz": "O 0.00 0.00 0.00; Zn 0.77 1.70 -0.09; Zn -1.10 -0.56 -1.48; Zn -0.77 -0.55 1.72; Zn 1.76 -0.08 -2.25; O 0.89 1.63 -2.24; O -2.49 -1.29 1.00; O -0.27 -2.64 1.51; O -1.16 -2.59 -1.33; O 0.30 0.24 3.14; O 0.21 3.01 1.36; Ga 1.51 -2.88 0.94; Ga -1.80 -2.84 0.35; O -0.44 -0.54 -3.41; O -2.73 0.24 -2.16", "imaginary_wavenumber_cm⁻¹": 35}, "end": {"metals_about_the_emptied_site": "In2Zn2"}, "end_over_the_start_eV": {"r²SCAN": 0.6, "HSE06": 0.57, "DD-PBE0": 0.55, "HISS": 0.51, "HSE06, relaxed": 0.56}, "barrier_eV": {"r²SCAN": 1.52, "HSE06": 1.41, "DD-PBE0": 1.38, "HISS": 1.3, "HSE06, relaxed": 1.41}, "barrier's_range_across_methods": {"eV": 0.22, "percent_of_their_mean": 16}, "zero-point_change_eV": 0.01, "other_saddles_that_slow_it": [{"over_r²SCAN's_highest_eV": {"r²SCAN": -0.18, "HSE06": -0.02, "DD-PBE0": 0.02, "HISS": 0.11}, "imaginary_wavenumber_cm⁻¹": 134, "zero-point_change_eV": -0.02, "prefactor_THz": {"100 °C": 660.0, "250 °C": 720.0, "400 °C": 750.0}}], "rates": {"100 °C": {"prefactor_THz": 210.0, "log10_of_the_rate_per_second": {"r²SCAN": -6.2, "HSE06": -4.8, "DD-PBE0": -4.5, "HISS": -4.3, "HSE06, relaxed": -4.8}, "range_in_decades": 1.9}, "250 °C": {"prefactor_THz": 280.0, "log10_of_the_rate_per_second": {"r²SCAN": -0.2, "HSE06": 0.8, "DD-PBE0": 0.9, "HISS": 1.2, "HSE06, relaxed": 0.8}, "range_in_decades": 1.4}, "400 °C": {"prefactor_THz": 310.0, "log10_of_the_rate_per_second": {"r²SCAN": 3.1, "HSE06": 3.8, "DD-PBE0": 3.9, "HISS": 4.2, "HSE06, relaxed": 3.8}, "range_in_decades": 1.1}}, "notes": ["Its rates count the other saddle given too, while the barrier and the prefactor beside them are those of r²SCAN's highest alone. A height over it is from single points at both saddles, as the search left them, with spin tested only at a narrow gap. Relaxed HSE06 takes HSE06's."]}]}, {"charge": "0", "start": {"vacant_O_site_in_the_perfect_film": {"its_metals_(and_how_many_O_each_has)": "Zn at 1.97 Å (4 O), In at 2.12 Å (5 O), In at 2.17 Å (6 O), In at 2.30 Å (5 O)", "Bader_charge_e": -1.28, "electron's_potential_energy_over_the_mean_at_O_eV": -0.23}, "trapped_electrons": {"of_the_highest_filled_level": "In with 4 O has 17% (and gains 0.64 e), Zn with 3 O has 15% (and gains 0.37 e)", "closest_of_those_metals": "In–Zn at 2.58 Å, against 3.04 in the perfect film"}}, "search": "12 relaxations at neighbouring places, 27 NEBs and 28 saddles", "ionising": "It can give electrons to the conduction band. In r²SCAN the lowest such way found has its top 0.81 eV over the start. That is only an upper bound, and has no rate, since the band lies well over its true edge at this k-point. That way is lower than any hop that was found at this charge, so in r²SCAN it would probably ionise first.", "hops": [{"hop": "the vacancy moves", "saddles_on_the_way": 1, "film's_change": {"furthest_move": "O by 2.98 Å", "move_over_0.5_Å": "2 O, 3 Zn and 1 In", "bonds_broken": "3 In–O and 3 Zn–O", "bonds_made": "2 In–O and 6 Zn–O"}, "saddle": {"its_unstable_mode_moves_most": "O", "moving_O's_metals": "Zn at 2.05 Å (4 O), In at 2.06 Å (4 O), In at 2.12 Å (5 O), In at 2.63 Å (5 O)", "atoms_within_3.5_Å_of_the_moving_O_xyz": "O 0.00 0.00 0.00; Zn 1.54 0.25 1.33; In 1.11 0.65 -1.61; In -1.86 0.76 0.68; In -1.02 -2.17 -1.09; O -0.50 1.61 -2.51; O 1.56 -1.63 2.02; O -1.88 -1.16 2.12; O 1.09 -2.76 -0.89; O 0.68 1.25 2.77; Ga 1.17 -3.10 0.94; O 3.31 0.66 0.79", "imaginary_wavenumber_cm⁻¹": 97}, "end": {"trapped_electrons": {"of_the_highest_filled_level": "In with 4 O has 24% (and gains 0.78 e), In with 4 O has 9% (and gains 0.33 e)", "closest_of_those_metals": "In–In at 3.08 Å, against 3.71 in the perfect film"}, "metals_about_the_emptied_site": "In3Zn"}, "end_over_the_start_eV": {"r²SCAN": -0.03, "HSE06": -0.09, "DD-PBE0": -0.07, "HISS": 0.02, "HSE06, relaxed": -0.09}, "barrier_eV": {"r²SCAN": 0.86, "HSE06": 1.05, "DD-PBE0": 1.19, "HISS": 1.49, "HSE06, relaxed": 1.09}, "barrier's_range_across_methods": {"eV": 0.63, "percent_of_their_mean": 55}, "zero-point_change_eV": -0.06, "rates": {"100 °C": {"prefactor_THz": 250.0, "log10_of_the_rate_per_second": {"DD-PBE0": -1.6, "HISS": -5.7}, "range_in_decades": 4.0}, "250 °C": {"prefactor_THz": 210.0, "log10_of_the_rate_per_second": {"DD-PBE0": 2.9, "HISS": 0.0}, "range_in_decades": 2.9}, "400 °C": {"prefactor_THz": 190.0, "log10_of_the_rate_per_second": {"DD-PBE0": 5.4, "HISS": 3.1}, "range_in_decades": 2.2}}, "notes": ["At the saddle, in r²SCAN, HSE06 and relaxed HSE06, the highest filled level lies over the conduction edge or within 0.3 eV of it, so in a larger cell the band may take its electrons."]}]}], "note_on_the_runs": "A run of rough relaxations has up to four, with the time of all and the steps of the longest.", "run_times": ["rough r²SCAN relaxations of a search, in our DFT code, 6 runs (161 atoms): 265 to 573 s each on 8 vCPUs (AMD EPYC).", "rough r²SCAN bands, with their saddles and descents, in our DFT code, 68 runs (161 atoms): 90 to 2,667 s each on 8 vCPUs (AMD EPYC, Intel Xeon).", "r²SCAN saddle search and single point, in our DFT code, 5 runs (161 atoms): 197 to 516 s each on 8 vCPUs (AMD EPYC).", "single points in HSE06, DD-PBE0, HISS, with the search for lower states, in our DFT code, 8 runs (161 atoms): 36 to 89 s each on one H200.", "HSE06 saddle search and single point, in our DFT code, 3 runs (161 atoms): 27 to 39 s each on one H200.", "r²SCAN relaxation and single point, in our DFT code, 4 runs (161 atoms): 184 to 248 s each on 8 vCPUs (AMD EPYC).", "HSE06 relaxation and single point, in our DFT code, 4 runs (161 atoms): 20 to 28 s each on one H200.", "the whole cell's rough r²SCAN force constants, by finite differences, in our DFT code, 6 runs (161 atoms): 148 to 223 s each on one H200.", "single point with r²SCAN, then the RPA, in our DFT code, 3 runs (161 atoms): 90 to 96 s each on one H200.", "the whole cell's rough r²SCAN force constants, by finite differences, in our DFT code, 5 runs (161 atoms): 170 to 210 s each on one H100.", "single points in r²SCAN, HSE06, DD-PBE0, HISS, with the search for lower states, in our DFT code, 8 runs (161 atoms): 45 to 86 s each on one H100."]}